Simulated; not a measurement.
{"material": "Pm-3m HoMg(111) on P6₃/mmc InSe(0001)", "family": "metals on semiconductors and insulators", "design": {"substrate": "InSe", "film": "HoMg", "fit": 1}, "method": "One abrupt interface between two stoichiometric slabs in vacuum, at 0 K, with the film strained to the substrate. Indices are on the axes of each space group's standard setting. Each crystal was relaxed beforehand in r²SCAN+rVV10 in VASP. The learned potential PET-MAD ranked its faces and endings, and with D3 chose the arrangement, and but for magnetic metals and some other magnets set the film's thinning and inner displacements and each slab's far face, which DFT holds as they are. r²SCAN+rVV10 in our DFT code (PAW, 480 eV, dipole correction) relaxed up to 6 Å on each side of the interface, and the same atoms of each slab alone, for up to three pairs of endings. The values are those of the pair with the highest work of separation less the cost of its two cuts, which is the potential's less what the bare slabs gain in DFT. Band edges are those of the unstrained bulk crystals in HSE06, plus any spin–orbit shift from r²SCAN in VASP, lined up by the atoms' potentials in each slab's middle, and followed to the interface along any field there.", "check_against_measurements": {"summary": "The barriers were compared with published measurements on 249 pairs, whatever face was measured and with a pair's two barriers related by its measured gap, and were 0.45 eV off for electrons and 0.53 for holes (root mean square), with the largest misses on wide gaps. Their differences between two substrates under one metal beat predicting none, though for electrons only narrowly without the gaps of over 5 eV, but those between two metals on one substrate didn't: they were 0.44 eV off against 0.38, though 70% of those measured at 0.2 eV or more had the right sign. The works were compared with those of 62 pairs, mostly from liquid drops on ceramics or glass and then raised by 28% (the median by which the solid metals' calculated surface energies exceed their liquids' measured surface tensions), and were 0.76 J/m² too high on average, most of all on nitrides, SiC and diamond, and their differences were worse than predicting none (1.04 against 0.54 J/m²). The dipole is unchecked. Where two metals' barriers were calculated to differ by 0.65 eV or more, the measured difference was typically a third of that, so a ranking of metals is the calculation's, and may not hold in real contacts. The 25 electron barriers that were calculated at 0.6 eV or less, with 1.5 eV or more for holes, were 0.5 eV too low on average. About a fifth of the library was added after this comparison: most of its magnets, ordered alloys and semimetals, every crystal of over 24 atoms, and those with Pr, Nd or a noble gas. Eleven electron barriers with those metals, seven of them Cr's, were then 0.77 eV off, or 0.43 without Cr on BN, which was 2.2 eV too low. Three more were stopped unfinished.", "properties": {"electron barrier": {"bar": "missed, with an error in a change of substrate of 0.63 eV, against a bar of 0.40 and 1.31 for predicting no change", "least_change_taken_as_resolved": "0.65 eV"}, "hole barrier": {"bar": "missed, with an error in a change of substrate of 0.80 eV, against a bar of 0.40 and 1.71 for predicting no change", "least_change_taken_as_resolved": "0.8 eV"}}, "failed": {"a barrier's change between two metals on one substrate": "an error of 0.44 eV, against a bar of 0.40 and 0.38 for predicting no change", "work of separation": "an error in a change of 1.04 J/m², against a bar of 0.45 and 0.54 for predicting no change"}}, "known_limit": "Against measurements of liquid metals on crystals with a gap, this method's works of separation did worse than predicting no change. They are those of ideal, clean faces, and can be many times the measured ones, above all on diamond, SiC and nitrides. Where our DFT code holds a lanthanide's 4f shell in the core, it uses pslibrary's PAW files with an added f projector. That projector was set by agreement with VASP, so a repeat in VASP isn't wholly independent.", "warnings": ["The 4f electrons of Ho are held in the core, as for a trivalent atom, by pslibrary's PAW files with an added f projector that was set by agreement with VASP.", "Nothing tests how far the two crystals would react in time, or whether this interface could be grown. Other faces, endings or oxygen contents can give very different values."], "caution": "Some of these results are doubtful; see the notes after them.", "substrate": {"formula": "InSe", "space_group": "P6_3/mmc", "lattice_lengths_A": [4.026, 4.026, 16.911], "face": "(0001)", "cells_in_the_ending": 1, "outer_planes_before_relaxing": "Se, In at 1.3 Å", "on_the_relaxed_bare_face": "each element's outermost atom lies at a depth of 0.0 Å for Se and 1.3 Å for In", "hse06_gap_eV": 1.12, "r2scan_rvv10_gap_without_spin_orbit_coupling_eV": 0.81, "spin_orbit_coupling_included": true, "bare_ionisation_energy_eV": 5.69, "bare_electron_affinity_eV": 4.57}, "film": {"formula": "HoMg", "space_group": "Pm-3m", "lattice_lengths_A": [3.764, 3.764, 3.764], "face": "(111)", "cells_in_the_ending": 1, "outer_planes_before_relaxing": "Ho, Mg at 1.1 Å, Ho at 2.2 Å", "on_the_relaxed_bare_face": "each element's outermost atom lies at a depth of 0.0 Å for Ho and 1.0 Å for Mg", "note": "The lattice lengths are the unstrained crystal's, and the bare levels the strained film's.", "bare_work_function_eV": 2.83}, "fit": "4 cells of HoMg(111) on 7 of InSe(0001), with [1-10] along [5-4-10], in 98.2 Å² and 132 atoms; the film is strained by +0.1% and +0.1% in the plane and +0.1% along its normal", "values": {"electron_barrier_eV": 0.79, "hole_barrier_eV": 0.33, "work_of_separation_J_per_m2": 2.6, "shortest_distance_across_A": 2.54, "interface_dipole_eV": -2.54}, "standard_errors": {}, "definitions": {"electron_barrier_eV": "The substrate's conduction edge less the Fermi level.", "hole_barrier_eV": "The Fermi level less the substrate's valence edge.", "work_of_separation_J_per_m2": "The energy to part the interface into two relaxed slabs, with the film still strained.", "shortest_distance_across_A": "The shortest distance between an atom of the substrate and one of the film.", "interface_dipole_eV": "How far joining raises the film's levels against the substrate's, from where a common vacuum level puts them."}, "search": ["the learned potential PET-MAD, with D3's dispersion, relaxed 32 placings of 2 pairs of endings, and has a work of separation of 2.58 J/m² for this one", "InSe ends, before relaxing and in one cell of its face, in Se, In at 1.3 Å", "HoMg ends, before relaxing and in one cell of its face, in Ho, Mg at 1.1 Å, Ho at 2.2 Å", "the potential has no spin, and was given Y in place of Ho"], "other_endings": [], "bonding": "shortest distance across 2.54 Å (Mg–Se, the film's atom first); contacts within 1.17 times their covalent radii and 0.7 Å of both atoms' shortest: Mg–Se 8.1 per nm² at 2.54–3.04 Å, Ho–Se 21.4 per nm² at 2.69–3.17 Å, Ho–In 5.1 per nm² at 3.02–3.45 Å", "structure": {"cell_A": [[-2.013, 10.459, 0.0], [-8.051, -6.973, 0.0], [0.0, 0.0, 50.4]], "symbols": "Se In In Se Se In In Se Se In In Se Se In In Se Se In In Se Se In In Se Se In In Se Se In In Se Se In In Se Se In In Se Se In In Se Se In In Se Se In In Se Se In In Se Se In In Se Se In In Se Se In In Se Se In In Se Se In In Se Se In In Se Se In In Se Mg Ho Mg Ho Mg Ho Mg Ho Mg Ho Mg Ho Mg Ho Mg Ho Mg Ho Mg Ho Mg Ho Mg Ho Mg Ho Mg Ho Mg Ho Mg Ho Mg Ho Mg Ho Mg Ho Mg Ho Mg Ho Mg Ho Mg Ho Mg Ho", "substrate_atoms": 84, "positions_from_the_learned_potential_A": [[-6.03, -1.16, 7.18], [-4.02, -2.32, 8.45], [-4.03, -2.32, 11.25], [-6.04, -1.16, 12.52], [-4.03, -2.32, 15.65], [-6.04, -1.16, 16.92], [-6.04, -1.16, 19.71], [-4.03, -2.32, 20.97], [-6.04, -1.16, 24.1], [-4.02, -2.28, 25.39], [-4.81, -2.76, 28.1], [-4.11, -1.79, 30.66], [-8.04, 2.33, 7.18], [-6.03, 1.17, 8.45], [-6.04, 1.16, 11.25], [-8.05, 2.32, 12.52], [-6.04, 1.16, 15.65], [-8.05, 2.32, 16.92], [-8.05, 2.32, 19.71], [-6.04, 1.16, 20.97], [-8.05, 2.32, 24.1], [-6.05, 1.2, 25.38], [-6.2, 0.28, 28.07], [-6.67, 2.64, 30.0], [-4.02, 2.33, 7.18], [-2.01, 1.17, 8.45], [-2.01, 1.16, 11.25], [-4.03, 2.32, 12.52], [-2.01, 1.16, 15.65], [-4.03, 2.32, 16.92], [-4.03, 2.32, 19.71], [-2.01, 1.16, 20.97], [-4.03, 2.32, 24.1], [-2.0, 1.15, 25.38], [-3.25, 1.32, 27.9], [-1.53, 0.83, 30.23], [-6.03, 5.82, 7.18], [-4.02, 4.66, 8.45], [-4.03, 4.65, 11.25], [-6.04, 5.81, 12.52], [-4.03, 4.65, 15.65], [-6.04, 5.81, 16.92], [-6.04, 5.81, 19.71], [-4.03, 4.65, 20.97], [-6.04, 5.81, 24.1], [-4.05, 4.63, 25.36], [-2.68, 4.21, 27.98], [-3.36, 3.95, 30.85], [-8.04, -4.64, 7.18], [-8.05, 4.66, 8.45], [-8.05, 4.65, 11.25], [-8.05, -4.65, 12.52], [-8.05, 4.65, 15.65], [-8.05, -4.65, 16.92], [-8.05, -4.65, 19.71], [-8.05, 4.65, 20.97], [-8.05, -4.65, 24.1], [-8.03, 4.62, 25.44], [-6.25, 4.75, 27.75], [-6.22, -4.89, 31.02], [-2.01, 5.82, 7.18], [-8.05, -2.32, 8.45], [-8.05, -2.32, 11.25], [-2.01, 5.81, 12.52], [-8.05, -2.32, 15.65], [-2.01, 5.81, 16.92], [-2.01, 5.81, 19.71], [-8.05, -2.32, 20.97], [-2.01, 5.81, 24.1], [-8.04, -2.31, 25.35], [-7.71, -2.53, 28.12], [-7.7, -0.88, 31.22], [-2.01, -1.16, 7.18], [-2.01, 8.14, 8.45], [-2.01, 8.13, 11.25], [-2.01, -1.16, 12.52], [-2.01, 8.13, 15.65], [-2.01, -1.16, 16.92], [-2.01, -1.16, 19.71], [-2.01, 8.13, 20.97], [-2.01, -1.16, 24.1], [-2.02, 8.14, 25.42], [-1.39, 6.97, 27.97], [-3.01, 7.59, 30.34], [-3.47, 3.51, 43.22], [-1.46, 1.18, 42.18], [-4.48, 0.6, 41.39], [-3.47, 3.51, 40.16], [-1.45, 1.19, 38.99], [-4.48, 0.61, 37.96], [-3.47, 3.51, 36.87], [-1.47, 1.17, 35.85], [-4.35, 0.53, 34.37], [-3.49, 3.55, 33.68], [-1.54, 1.06, 32.87], [-4.43, 1.0, 30.85], [-2.47, -1.72, 43.22], [-2.47, 6.41, 42.18], [-5.48, 5.83, 41.39], [-2.46, -1.72, 40.16], [-2.46, 6.42, 38.99], [-5.48, 5.84, 37.96], [-2.46, -1.72, 36.87], [-2.48, 6.43, 35.7], [-5.5, 5.86, 34.44], [-2.43, -1.93, 32.99], [-2.17, 6.21, 32.35], [-5.43, 5.87, 30.68], [-7.5, 0.02, 43.22], [-5.49, -2.3, 42.18], [-8.5, -2.88, 41.39], [-7.5, 0.02, 40.16], [-5.48, -2.3, 38.99], [-8.5, -2.88, 37.96], [-7.49, 0.02, 36.87], [-5.46, -2.29, 35.75], [-8.51, -2.9, 34.58], [-7.45, 0.1, 33.75], [-5.78, -2.36, 32.51], [-8.65, -3.52, 30.95], [-6.49, -5.21, 43.22], [-6.49, 2.93, 42.18], [-9.51, 2.35, 41.39], [-6.49, -5.21, 40.16], [-6.49, 2.93, 38.99], [-9.51, 2.35, 37.96], [-6.49, -5.2, 36.87], [-6.47, 2.93, 35.77], [-9.6, 2.35, 34.41], [-6.51, -5.23, 33.77], [-6.48, 3.01, 32.65], [-9.36, 2.73, 30.96]], "relaxed_positions_A": [[-6.03, -1.16, 7.18], [-4.02, -2.32, 8.45], [-4.03, -2.32, 11.25], [-6.04, -1.16, 12.52], [-4.03, -2.32, 15.65], [-6.04, -1.16, 16.92], [-6.04, -1.16, 19.71], [-4.03, -2.32, 20.97], [-6.04, -1.16, 24.1], [-4.0, -2.29, 25.41], [-4.79, -2.7, 28.13], [-4.14, -1.75, 30.73], [-8.04, 2.33, 7.18], [-6.03, 1.17, 8.45], [-6.04, 1.16, 11.25], [-8.05, 2.32, 12.52], [-6.04, 1.16, 15.65], [-8.05, 2.32, 16.92], [-8.05, 2.32, 19.71], [-6.04, 1.16, 20.97], [-8.05, 2.32, 24.1], [-6.06, 1.19, 25.39], [-6.26, 0.27, 28.08], [-6.72, 2.57, 29.95], [-4.02, 2.33, 7.18], [-2.01, 1.17, 8.45], [-2.01, 1.16, 11.25], [-4.03, 2.32, 12.52], [-2.01, 1.16, 15.65], [-4.03, 2.32, 16.92], [-4.03, 2.32, 19.71], [-2.01, 1.16, 20.97], [-4.03, 2.32, 24.1], [-1.99, 1.14, 25.39], [-3.26, 1.38, 27.87], [-1.56, 0.82, 30.25], [-6.03, 5.82, 7.18], [-4.02, 4.66, 8.45], [-4.03, 4.65, 11.25], [-6.04, 5.81, 12.52], [-4.03, 4.65, 15.65], [-6.04, 5.81, 16.92], [-6.04, 5.81, 19.71], [-4.03, 4.65, 20.97], [-6.04, 5.81, 24.1], [-4.05, 4.64, 25.34], [-2.72, 4.3, 28.0], [-3.49, 3.95, 30.92], [-8.04, -4.64, 7.18], [-8.05, 4.66, 8.45], [-8.05, 4.65, 11.25], [-8.05, -4.65, 12.52], [-8.05, 4.65, 15.65], [-8.05, -4.65, 16.92], [-8.05, -4.65, 19.71], [-8.05, 4.65, 20.97], [-8.05, -4.65, 24.1], [-8.03, 4.63, 25.46], [-6.34, 4.76, 27.84], [-6.29, -4.88, 31.0], [-2.01, 5.82, 7.18], [-8.05, -2.32, 8.45], [-8.05, -2.32, 11.25], [-2.01, 5.81, 12.52], [-8.05, -2.32, 15.65], [-2.01, 5.81, 16.92], [-2.01, 5.81, 19.71], [-8.05, -2.32, 20.97], [-2.01, 5.81, 24.1], [-8.05, -2.32, 25.33], [-7.72, -2.6, 28.08], [-7.74, -0.9, 31.23], [-2.01, -1.16, 7.18], [-2.01, 8.14, 8.45], [-2.01, 8.13, 11.25], [-2.01, -1.16, 12.52], [-2.01, 8.13, 15.65], [-2.01, -1.16, 16.92], [-2.01, -1.16, 19.71], [-2.01, 8.13, 20.97], [-2.01, -1.16, 24.1], [-2.02, 8.16, 25.42], [-1.43, 6.98, 27.98], [-3.05, 7.59, 30.39], [-3.48, 3.48, 43.14], [-1.46, 1.16, 42.1], [-4.48, 0.58, 41.32], [-3.47, 3.48, 40.09], [-1.46, 1.16, 38.92], [-4.48, 0.58, 37.88], [-3.47, 3.49, 36.8], [-1.47, 1.18, 35.83], [-4.37, 0.55, 34.38], [-3.5, 3.56, 33.69], [-1.53, 1.12, 32.84], [-4.4, 1.0, 30.79], [-2.47, -1.75, 43.14], [-2.47, 6.39, 42.1], [-5.49, 5.81, 41.32], [-2.47, -1.75, 40.09], [-2.46, 6.39, 38.92], [-5.49, 5.81, 37.88], [-2.47, -1.74, 36.8], [-2.48, 6.39, 35.69], [-5.5, 5.85, 34.46], [-2.46, -1.9, 33.05], [-2.2, 6.25, 32.42], [-5.47, 5.95, 30.74], [-7.5, -0.0, 43.14], [-5.49, -2.33, 42.1], [-8.51, -2.91, 41.32], [-7.5, -0.0, 40.09], [-5.48, -2.33, 38.92], [-8.51, -2.91, 37.88], [-7.5, -0.0, 36.8], [-5.48, -2.32, 35.73], [-8.51, -2.93, 34.54], [-7.48, 0.09, 33.72], [-5.82, -2.37, 32.53], [-8.73, -3.49, 30.79], [-6.5, -5.23, 43.14], [-6.5, 2.9, 42.1], [-9.51, 2.32, 41.32], [-6.49, -5.23, 40.09], [-6.49, 2.9, 38.92], [-9.51, 2.32, 37.88], [-6.49, -5.23, 36.8], [-6.47, 2.92, 35.73], [-9.62, 2.35, 34.43], [-6.47, -5.25, 33.73], [-6.46, 3.01, 32.58], [-9.39, 2.72, 30.94]], "largest_force_eV_per_A": 0.034}, "notes_on_the_results": {"warnings": ["The joined cell has rearranged, moving an atom of Se in InSe by 3.5 Å, and another search could end elsewhere.", "The crystals have begun to react or mix, and the values include that. These atoms have lost at least half of their shortest bonds to their own crystal, and are bonded to the other: 3 Se of InSe (from In to Mg) and 3 Se of InSe (from In to Ho)."]}, "run_times": ["structure search with the learned potential PET-MAD and D3 (132 atoms): 283 s on 16 vCPUs (AMD EPYC).", "r²SCAN+rVV10 potentials and edges of a bulk crystal in our DFT code (8 atoms): 8 s on 16 vCPUs (Intel Xeon).", "HSE06 band edges of a bulk crystal in our DFT code (8 atoms): 14 s on 16 vCPUs (Intel Xeon).", "r²SCAN+rVV10 relaxation of a slab in our DFT code, 3 runs (48 to 132 atoms): 50 to 449 s each on 16 vCPUs (AMD EPYC, Intel Xeon).", "r²SCAN+rVV10 single point of a slab in our DFT code, 3 runs (48 to 132 atoms): 70 to 618 s each on 16 vCPUs (AMD EPYC)."]}